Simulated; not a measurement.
{"title": "Diffusion of Ar through Al₃Sc, as an interstitial", "series": ["Ar in intermetallic compounds, between the sites", "Light impurities in Al₃Sc, between the sites"], "method": "Plane-wave PAW DFT in VASP 6.6.1, in a neutral periodic cell of the ideal crystal, of fixed size, with no spin–orbit coupling. The supercells have no spin, though PBEsol tested the guest's main structures for a moment. The learned potentials PET-OMat-S 1.0 and PET-MAD-S 1.6 proposed structures and shaped the optimiser's steps, and give none of the values. r²SCAN relaxed them with quicker settings: a coarse 2×2×2 k-mesh, a smearing of 0.2 eV, a cutoff of 400 eV, and softer PAW datasets, some with fewer semicore shells. Those also gave the guest's force constants, by central differences with the host held still. Its final energies are single points at 500 eV, with the recommended or harder datasets, on a 5×5×5 mesh in the coarse mesh's density (Harris's energy), extrapolated from a smearing of 0.1 eV to none. For those each structure was given any symmetry that it had within 0.1 Å, and stretched to those datasets' lattice, which was relaxed at 800 eV. r²SCAN+rVV10, PBEsol and RPBE gave single points at those structures on the coarse mesh, stretched to each one's own lattice (for r²SCAN+rVV10 only to first order, by the pressure), and take r²SCAN's correction for the mesh and its force constants. Each relaxed its own gases and elements.", "search": "Between them the potentials found 15 forms and tried 98 paths. r²SCAN's runs on those that could matter numbered 23 for single points, 1 for relaxations and 3 for searches for saddles. Each new saddle that converged was followed down to its ends. Twenty random cases were searched again, harder and from another seed but with the same potentials. They gave no path that was over 0.02 eV (1%) lower. The guest may push out a host atom that stays near, but the crystal has no other defect. In a real film, grain boundaries are often much faster than the lattice.", "definitions": "A migration barrier is the highest saddle of the lowest path found on which the guest can travel without end in those directions, over its lowest form. Directions are on the conventional cell's three axes. The diffusivity is a lone interstitial's, from harmonic transition-state theory for each hop found, summed over the crystal's network of them. It counts only the guest's own vibrations, and leaves out the host's, tunnelling, recrossing, expansion, melting and changes of phase. The theory fails where a barrier is under a few kT, and an error of 0.1 eV is 0.75 decades at 400 °C. The activation energy and D₀ are those of the tangent to ln D against 1/kT. The permeability is the interstitials' steady flux times a film's thickness, with 1 bar of each named gas on one side and no guest on the other. It assumes a dilute solution, surfaces in equilibrium with the gases, and that no compound of the guest forms, so under a reactive gas it's only a coefficient, to be scaled down to the guest's real activity. A relaxation volume is the defect's swelling of the crystal at a fixed shape: the rise in the cell's pressure times its volume, over the bulk modulus for an even scaling of the perfect crystal. A free crystal's can differ much where the crystal is anisotropic or its atoms shift under pressure, and a small one even in sign. The strain energy is roughly what the even swelling would release, and hasn't been taken off.", "known_errors": "We found no sound measurement for this sort of guest and host, so these values are unchecked. In tests, a still finer mesh moved barriers by up to 0.04 eV (3%) in eight cases, harder datasets at 600 eV by up to 0.01 eV (1%) in six, and a self-consistent density by as much in five. The fine mesh's own correction can be 0.2 eV (about 10%), so the path that the coarse one chose may not be quite the lowest. The cell's size wasn't tested. Relaxation volumes come from the coarse mesh, and were up to 12% off for five interstitials, and probably about 20% for copper's vacancy, though one doubtful test gave 50%. A hop that seemed to lie well under the highest had only one single point, which can miss its top.", "doubts": ["Some of these results are doubtful; see the notes after them."], "host": {"name": "Al₃Sc", "structure": "Cu₃Au type", "space_group": "Pm-3m (221)", "r²SCAN lattice constants, Å": [4.087, 4.087, 4.087], "r²SCAN bulk modulus, under a uniform stretch with no relaxation, GPa": 92, "supercell": "108 sites, about 12 Å or more from their images", "formation energy, eV per atom": {"r²SCAN": -0.49, "r²SCAN+rVV10": -0.49, "PBEsol": -0.47, "RPBE": -0.44}, "r²SCAN mean Bader charges, e": {"Al": -0.42, "Sc": 1.25}}, "traps": "In r²SCAN, the Al vacancy binds this guest by 3.69 eV. In r²SCAN, the Sc vacancy binds this guest by 3.92 eV. With vacancies in equilibrium, r²SCAN has at most about 10^-16 of the guests as interstitials at 400 °C. So a measured diffusivity would be that much lower, unless the guest moves faster with vacancies, which wasn't calculated. Such traps lower the effective diffusivity, but not the steady permeation by interstitials.", "values": {"migration barrier in all three dimensions, eV": {"static": {"r²SCAN": 1.95, "r²SCAN+rVV10": 1.91, "PBEsol": 1.46, "RPBE": 1.91}, "with zero-point energies": {"r²SCAN": 1.96, "r²SCAN+rVV10": 1.92, "PBEsol": 1.47, "RPBE": 1.92}}, "agreement": "r²SCAN, r²SCAN+rVV10, PBEsol and RPBE put the lowest static barrier from 1.46 to 1.95 eV, a spread of 25% of r²SCAN's value.", "diffusivity": {"log₁₀ D, with D in m²/s": {"100 °C": {"r²SCAN": -33.4, "r²SCAN+rVV10": -32.8, "PBEsol": -26.7, "RPBE": -32.9}, "400 °C": {"r²SCAN": -21.6, "r²SCAN+rVV10": -21.3, "PBEsol": -17.9, "RPBE": -21.3}, "800 °C": {"r²SCAN": -16.2, "r²SCAN+rVV10": -16.0, "PBEsol": -13.9, "RPBE": -16.0}}, "activation energy at 400 °C, eV": {"r²SCAN": 1.95, "r²SCAN+rVV10": 1.91, "PBEsol": 1.46, "RPBE": 1.92}, "log₁₀ D₀ at 400 °C, with D₀ in m²/s": {"r²SCAN": -7.0, "r²SCAN+rVV10": -7.0, "PBEsol": -7.0, "RPBE": -7.0}}, "log₁₀ of the permeability, in atoms m⁻¹ s⁻¹": {"under Ar": {"100 °C": {"r²SCAN": -118.4, "r²SCAN+rVV10": -116.9, "PBEsol": -109.9, "RPBE": -115.2}, "400 °C": {"r²SCAN": -58.6, "r²SCAN+rVV10": -57.7, "PBEsol": -53.9, "RPBE": -56.8}, "800 °C": {"r²SCAN": -30.8, "r²SCAN+rVV10": -30.3, "PBEsol": -27.8, "RPBE": -29.7}}}}, "the lowest form, in r²SCAN": {"form": "The guest is on a site of Al, 0.2 Å from its centre. Site with no atom of its own within 0.7 Å: Al (4.3 Å from the guest). An atom of Al (2.8 Å from the guest) lies off the sites, or shares one. An atom of Al (5.2 Å from the guest) lies off the sites, or shares one.", "guest's nearest atoms' distances, Å": {"Al": [2.82, 2.94, 2.94, 2.94, 2.94, 3.32, 3.32, 3.32, 3.32], "Sc": [2.97, 2.97, 2.97, 2.97]}, "guest's Bader charge, e": -0.3, "guest's Bader volume, Å³": 18.3, "quanta of the guest's vibrations, meV": [14, 14, 23], "relaxation volume, Å³": 43.1, "strain energy of the fixed cell, eV": 0.29, "atoms around the guest (x y z from it, Å)": "Al 0.00 2.82 0.00; Al 0.00 -1.94 -2.21; Al -2.21 -1.94 0.00; Al 2.21 -1.94 0.00; Al 0.00 -1.94 2.21; Sc -2.10 0.18 -2.10; Sc 2.10 0.18 -2.10; Sc -2.10 0.18 2.10; Sc 2.10 0.18 2.10; Al 0.00 2.21 -2.47; Al -2.47 2.21 0.00; Al 2.47 2.21 0.00; Al 0.00 2.21 2.47"}, "the highest saddle for travel in all three dimensions, in r²SCAN": {"on a hop in which": "the guest moves 4.09 Å, an atom of Al moves 2.7 Å and an atom of Al moves 2.7 Å", "form": "The guest lies 1.08 Å from the nearest site, which is one of Al. Site with no atom of its own within 0.7 Å: Al (1.1 Å from the guest). An atom of Al (2.2 Å from the guest) lies off the sites, or shares one.", "guest's nearest atoms' distances, Å": {"Al": [2.2, 2.61, 2.61], "Sc": [2.49, 2.49]}, "guest's Bader charge, e": -0.53, "guest's Bader volume, Å³": 16.8, "quanta of the guest's vibrations across the path, meV": [33, 37], "relaxation volume, Å³": 40.1, "strain energy of the fixed cell, eV": 0.25, "atoms around the guest (x y z from it, Å)": "Al 0.00 0.00 -2.20; Sc 0.00 -2.23 1.09; Sc 0.00 2.23 1.09; Al 2.26 0.00 1.29; Al -2.26 0.00 1.29; Al 0.00 0.00 3.09; Al 2.04 -2.13 -1.15; Al -2.04 -2.13 -1.15; Al 2.04 2.13 -1.15; Al -2.04 2.13 -1.15"}, "path": {"about": "These hops can be repeated without end, with any steps between forms that differ by under 0.35 Å, which are taken to have no barrier and aren't listed. Energies here are r²SCAN's with the quicker settings, which can be 0.1 eV or more off, over form A, which is the lowest. A form with no energy wasn't fully relaxed in DFT, and its shape may be a learned potential's.", "forms": {"A": {"energy, eV": 0.0, "form": "The guest is on a site of Al, 0.2 Å from its centre. Site with no atom of its own within 0.7 Å: Al (4.3 Å from the guest). An atom of Al (2.8 Å from the guest) lies off the sites, or shares one. An atom of Al (5.2 Å from the guest) lies off the sites, or shares one.", "guest's nearest atoms' distances, Å": {"Al": [2.82, 2.94, 2.94, 2.94, 2.94, 3.32, 3.32, 3.32, 3.32], "Sc": [2.97, 2.97, 2.97, 2.97]}}}, "hops": [{"from": "A", "to": "A", "in which": "the guest moves 4.09 Å, an atom of Al moves 2.7 Å and an atom of Al moves 2.7 Å", "top, eV": 1.88}]}, "notes_on_the_results": {"doubts": ["The fixed cell holds 0.29 eV of strain with the lowest interstitial, and in a larger one its energy would probably be lower by half of that or more."]}, "run_times": ["a perfect crystal, relaxed in r²SCAN in VASP, 4 runs (1 to 4 atoms): 45 to 265 s each on 32 vCPUs (AMD EPYC).", "a perfect crystal, relaxed in PBEsol in VASP, 3 runs (1 to 4 atoms): 27 to 106 s each on 32 vCPUs (AMD EPYC).", "a perfect crystal, relaxed in RPBE in VASP, 3 runs (1 to 4 atoms): 27 to 97 s each on 32 vCPUs (AMD EPYC).", "a perfect crystal, relaxed in r²SCAN+rVV10 in VASP, 3 runs (1 to 4 atoms): 52 to 306 s each on 32 vCPUs (AMD EPYC).", "a reference gas, relaxed in r²SCAN in VASP, with its vibrations (1 atoms): 55 s on 16 vCPUs (AMD EPYC).", "a reference gas, relaxed in PBEsol in VASP, with its vibrations (1 atoms): 25 s on 16 vCPUs (Intel Xeon).", "a reference gas, relaxed in RPBE in VASP, with its vibrations (1 atoms): 31 s on 16 vCPUs (AMD EPYC).", "a reference gas, relaxed in r²SCAN+rVV10 in VASP, with its vibrations (1 atoms): 80 s on 16 vCPUs (Intel Xeon).", "single points in r²SCAN and r²SCAN+rVV10 in VASP, with Bader charges by critic2, and r²SCAN's levels on the fine mesh, 3 runs (108 to 109 atoms): 1,642 to 4,492 s each on 32 vCPUs (AMD EPYC, Intel Xeon).", "a PBEsol single point in VASP, on the coarse mesh, 3 runs (108 to 109 atoms): 322 to 531 s each on 16 vCPUs (AMD EPYC, Intel Xeon).", "a RPBE single point in VASP, on the coarse mesh, 3 runs (108 to 109 atoms): 364 to 559 s each on 16 vCPUs (AMD EPYC).", "a search for forms and paths with the learned potential PET-OMat-S 1.0, which only proposes structures (109 atoms): 581 s on 8 vCPUs (AMD EPYC).", "a search for forms and paths with the learned potential PET-MAD-S 1.6, which only proposes structures (109 atoms): 960 s on 8 vCPUs (AMD EPYC).", "the choice of the next runs, with any further paths from the learned potential PET-OMat-S 1.0, 6 runs: 2 to 4 s each on 4 vCPUs (AMD EPYC, Intel Xeon).", "a r²SCAN single point in VASP, to screen a proposed structure, 23 runs (109 atoms): 246 to 1,440 s each on 16 vCPUs (AMD EPYC, Intel Xeon).", "a r²SCAN relaxation in VASP, with the guest's force constants (109 atoms): 4,421 s on 32 vCPUs (AMD EPYC).", "a r²SCAN search for a saddle in VASP, with the guest's force constants and a descent to its ends, 3 runs (109 atoms): 5,013 to 6,084 s each on 32 vCPUs (AMD EPYC, Intel Xeon).", "PBEsol single points in VASP, with and without spin, 2 runs (109 atoms): 848 to 993 s each on 16 vCPUs (AMD EPYC, Intel Xeon)."]}